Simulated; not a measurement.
{"property": "segregation of a dopant, solute or vacancy to a planar fault", "host": "Ru", "host_structure": "hcp", "fault": "top of the slip by 1/3[-1 2 -1 0] on (1 0 -1 0)", "guest": "Cd on a site of Ru", "series": ["Guests on sites of Ru at the top of the slip by 1/3[-1 2 -1 0] on (1 0 -1 0) in hcp Ru"], "definition": "A segregation energy is that of the cell with the guest at a site, less that with it at the reference, 10.2 Å from the fault's middle. A negative one means that the fault binds the guest. The crystal has slipped by 0.40 of the vector, where its energy is highest, so a negative one lowers the barrier to slip.", "method": "r²SCAN, with plane waves and PAW, in a fixed periodic cell of 144 sites, in which the faults lie 21 Å apart and the guest 10.1 Å from its images. The learned potential PET-MAD, which knows no charge, relaxed 15 starts, with the guest or its neighbours pushed off each site. r²SCAN relaxed every atom, from each ideal site, keeping each start's symmetry, with each atomic plane's centre held sideways. The plane waves faded out smoothly about a cutoff of 450 eV, with Gaussian smearing of 0.2 eV, and energies are taken to zero width. It was relaxed on 4×4×1 k-points, and its energy is on 6×6×2. The DFT code's search for lower electronic states ran on each final structure, on the coarser mesh, and included magnetic ones. PBEsol and RPBE repeated the main sites as single points on r²SCAN's structures, at 360 and 360 eV. The structures were scaled by 0.996 for PBEsol and 1.011 for RPBE, which brings the pure host to that functional's own volume. There is no spin–orbit coupling, and no vibration or temperature. Neighbours are listed out to 3.22 Å, or to 1.22 times the nearest one's distance if that is more.", "known_errors": "These segregation energies haven't been checked against measurements. Wider or longer cells, or denser k-meshes, moved the energies of ten substitutional solutes in nonmagnetic elemental metals by 0.005 eV (5%) on average, and at most by 0.02. Larger cells weren't tried in compounds. A search with three times the starts and no symmetry changed one of 13 cases drawn at random, none of them an interstitial, by over 0.01 eV. That was Ni in TiN, by 0.06, which can leave its site in several directions. A metal's expansion is an estimate, corrected by the finer mesh's stress and a guessed stiffness, and can differ by 0.05 Å from its relaxed structure's.", "doubts": ["Some of these results are doubtful; see the notes after them."], "segregation_energy_on_the_site_nearest_the_fault's_middle_eV": {"r2SCAN": -0.725, "PBEsol": -0.715, "RPBE": -0.698}, "agreement": "The methods agree on the sign. They span 0.027, or 4% of their mean size.", "sites": [{"height_ang": -0.83, "segregation_energy_eV": {"r2SCAN": -0.725, "PBEsol": -0.715, "RPBE": -0.698}, "r2SCAN": {"without_the_guest": {"neighbours_ang": "1 Ru at 2.570, 4 Ru at 2.678, 2 Ru at 2.704, 2 Ru at 2.724, 2 Ru at 2.911, 2 Ru at 3.152", "bader_charge_e": 0.0}, "neighbours_ang": "1 Ru at 2.599, 2 Ru at 2.749, 2 Ru at 2.760, 1 Ru at 2.779, 1 Ru at 2.785, 1 Ru at 2.809, 1 Ru at 2.823, 2 Ru at 2.935, 2 Ru at 3.158", "move_off_the_site_ang": 0.05, "bader_charge_e": 0.28, "segregation_on_the_coarser_mesh_eV": -0.728}}, {"height_ang": -1.73, "segregation_energy_eV": {"r2SCAN": -0.614, "PBEsol": -0.615, "RPBE": -0.588}, "r2SCAN": {"without_the_guest": {"neighbours_ang": "1 Ru at 2.570, 2 Ru at 2.589, 2 Ru at 2.639, 4 Ru at 2.678, 2 Ru at 2.704", "bader_charge_e": 0.0}, "neighbours_ang": "1 Ru at 2.612, 2 Ru at 2.707, 1 Ru at 2.729, 1 Ru at 2.748, 1 Ru at 2.759, 2 Ru at 2.774, 1 Ru at 2.786, 2 Ru at 2.795", "move_off_the_site_ang": 0.09, "bader_charge_e": 0.23, "segregation_on_the_coarser_mesh_eV": -0.625}}, {"height_ang": -3.2, "segregation_energy_eV": {"r2SCAN": -0.029}, "r2SCAN": {"without_the_guest": {"neighbours_ang": "2 Ru at 2.589, 4 Ru at 2.647, 2 Ru at 2.704, 4 Ru at 2.725", "bader_charge_e": 0.01}, "neighbours_ang": "2 Ru at 2.697, 4 Ru at 2.711, 2 Ru at 2.763, 2 Ru at 2.768, 2 Ru at 2.782", "move_off_the_site_ang": 0.03, "bader_charge_e": 0.27, "segregation_on_the_coarser_mesh_eV": -0.067}}, {"height_ang": -8.68, "segregation_energy_eV": {"r2SCAN": 0.04}, "r2SCAN": {"without_the_guest": {"neighbours_ang": "6 Ru at 2.642, 2 Ru at 2.696, 4 Ru at 2.704", "bader_charge_e": 0.0}, "neighbours_ang": "6 Ru at 2.715, 6 Ru at 2.761", "move_off_the_site_ang": 0.01, "bader_charge_e": 0.26, "segregation_on_the_coarser_mesh_eV": 0.035}}, {"height_ang": 10.25, "role": "the reference", "stands_at_eV": 0.0, "r2SCAN": {"without_the_guest": {"neighbours_ang": "6 Ru at 2.642, 6 Ru at 2.705", "bader_charge_e": 0.0}, "neighbours_ang": "4 Ru at 2.712, 2 Ru at 2.719, 4 Ru at 2.764, 2 Ru at 2.768", "move_off_the_site_ang": 0.0, "bader_charge_e": 0.25}}], "relaxation_volume_at_the_reference_from_the_cell's_pressure_r2SCAN_ang3": 5.0, "clean_fault_r2SCAN": {"energy_mJ_per_m2": 1213, "expansion_along_the_normal_ang": 0.19, "volume_for_each_site_ang3": 13.62}, "perfect_crystal_r2SCAN": {"space_group": "P6_3/mmc (194)", "unstrained_cell_to_which_the_indices_refer": {"a_ang": 2.704, "b_ang": 2.704, "c_ang": 4.263, "alpha": 90.0, "beta": 90.0, "gamma": 120.0}, "bulk_modulus_at_fixed_shape_and_sites_GPa": 338}, "structures_r2SCAN": {"about": "The atoms are those nearest the guest, in Å from it, with z along the fault's normal.", "cell_ang": [[5.409, -8.525, 0.0], [5.409, 8.525, 0.0], [0.27, 0.0, 21.272]], "at_a_height_of_-0.83_ang": ["Cd 0.000 0.000 0.000", "Ru 0.271 0.000 2.585", "Ru 1.348 2.194 -0.963", "Ru 1.348 -2.194 -0.963", "Ru -1.364 2.199 -0.963", "Ru -1.364 -2.199 -0.963", "Ru 2.779 0.000 -0.026", "Ru -2.785 0.000 -0.035", "Ru -1.374 0.000 -2.450", "Ru 1.369 0.000 -2.468", "Ru -1.102 2.191 1.613", "Ru -1.102 -2.191 1.613", "Ru 1.634 2.159 1.627", "Ru 1.634 -2.159 1.627", "Ru -2.419 0.000 2.510", "Ru -0.005 2.124 -3.216", "Ru -0.005 -2.124 -3.216", "Ru 2.957 0.000 2.521", "Ru -0.006 4.269 -0.044", "Ru -0.006 -4.269 -0.044", "Ru 0.267 2.150 3.982", "Ru 0.267 -2.150 3.982", "Ru -3.784 -2.109 1.619", "Ru -3.784 2.109 1.619", "Ru -4.059 -2.140 -0.943", "Ru -4.059 2.140 -0.943", "Ru 2.702 2.132 -3.223", "Ru 2.702 -2.132 -3.223", "Ru 4.049 0.000 -2.422", "Ru -2.711 -2.132 -3.222"], "at_the_reference": ["Cd 0.000 0.000 0.000", "Ru -1.376 -2.196 0.800", "Ru -1.376 2.196 0.800", "Ru 1.375 -2.196 0.800", "Ru 1.375 2.196 0.800", "Ru 0.000 -2.204 -1.592", "Ru 0.000 2.204 -1.592", "Ru 2.763 0.000 0.004", "Ru -1.381 0.000 -2.394", "Ru 1.380 0.000 -2.395", "Ru -2.764 0.000 0.004", "Ru 1.379 0.000 2.400", "Ru -1.380 0.000 2.401", "Ru 2.698 -2.133 -1.559", "Ru 2.698 2.133 -1.559", "Ru -2.699 -2.133 -1.559", "Ru -2.699 2.133 -1.559", "Ru 0.000 -2.128 3.126", "Ru 0.000 2.128 3.126", "Ru 0.000 4.261 0.006", "Ru 0.000 -4.261 0.006", "Ru -1.354 -2.141 -3.904", "Ru -1.354 2.141 -3.904", "Ru 1.353 -2.141 -3.903", "Ru 1.353 2.141 -3.903", "Ru 4.060 -2.139 0.782", "Ru 4.060 2.139 0.782", "Ru 2.705 -2.137 3.140", "Ru 2.705 2.137 3.140", "Ru -2.706 -2.137 3.140"]}, "notes_on_the_results": {"doubts": ["The two farthest sites differ by 0.040 eV, or 6% of the largest energy near the fault, so the reference is that uncertain."]}, "run_times": ["r²SCAN relaxation of the perfect crystal, in the DFT code (2 atoms): 19 s on 8 vCPUs (AMD EPYC).", "r²SCAN single points of the perfect crystal, in the DFT code (18 atoms): 277 s on 8 vCPUs (AMD EPYC).", "r²SCAN relaxations and single points along a slip, in the DFT code (18 atoms): 1,127 s on 16 vCPUs (AMD EPYC).", "a search of a guest's sites and forms on the learned potential PET-MAD (144 atoms): 41 s on 16 vCPUs (AMD EPYC).", "r²SCAN runs of the wide cell without a guest, in the DFT code, 2 runs (144 atoms): 191 to 1,258 s each on 16 vCPUs (AMD EPYC).", "r²SCAN relaxation and single point of a guest at one site, in the DFT code, 5 runs (144 atoms): 3,080 to 4,441 s each on 16 vCPUs (AMD EPYC).", "PBEsol search for the perfect crystal's volume, in the DFT code (2 atoms): 7 s on 8 vCPUs (AMD EPYC).", "PBEsol single points on r²SCAN's structures, in the DFT code, 3 runs (144 atoms): 624 to 693 s each on 16 vCPUs (AMD EPYC).", "RPBE search for the perfect crystal's volume, in the DFT code (2 atoms): 9 s on 8 vCPUs (AMD EPYC).", "RPBE single points on r²SCAN's structures, in the DFT code, 3 runs (144 atoms): 620 to 745 s each on 16 vCPUs (AMD EPYC)."]}